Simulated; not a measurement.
{"formula": "NbTe3", "space_group": "P2_1/m", "property": "Bader charges", "method": {"name": "r²SCAN+rVV10, with Bader's analysis of the density", "program": "our DFT code", "known_error": "In our tests on over 100 crystals, our DFT code's and VASP's mean charges of an element differed by 0.01 e in the median, and by about 0.3 e at most, in perchlorates, where our DFT code's match a calculation with all the electrons."}, "notes": ["Sites are numbered by element in the order of the structure's list, and are given only where an element's atoms differ by 0.05 e or more.", "A Bader charge is not an oxidation state: in a salt it's usually smaller, and in an alloy it also counts how the atoms share the space.", "Our own script averages the atoms' charges, and gives any maximum of the density on a bond between two like atoms of a non-metal or metalloid to those atoms.", "Electrons between the atoms, as in an electride, count as an atom's unless the density has a maximum there.", "The values leave out spin–orbit coupling."], "structure": {"cell": {"a": 10.927, "b": 3.722, "c": 17.126, "beta": 108.25}, "sites": [["Nb", "2e", 0.1541, 0.25, 0.1165], ["Nb", "2e", 0.1799, 0.25, 0.7887], ["Nb", "2e", 0.793, 0.25, 0.466], ["Te", "2e", 0.0257, 0.25, 0.2445], ["Te", "2e", 0.0573, 0.25, 0.592], ["Te", "2e", 0.0559, 0.25, 0.9327], ["Te", "2e", 0.2467, 0.25, 0.4167], ["Te", "2e", 0.417, 0.25, 0.5757], ["Te", "2e", 0.6645, 0.25, 0.0966], ["Te", "2e", 0.6686, 0.25, 0.9189], ["Te", "2e", 0.6834, 0.25, 0.2833], ["Te", "2e", 0.7017, 0.25, 0.7616]], "relaxed_in": "r²SCAN+rVV10", "starting_structure": "a guess, made by putting other elements into another crystal's structure, and relaxing or resizing it with learned potentials"}, "values": {"mean_charges_e": {"Nb": 1.27, "Te": -0.42}, "charges_of_unlike_sites_e": {"Te1": -0.53, "Te2": -0.59, "Te3": -0.56, "Te4": -0.25, "Te5": -0.33, "Te6": -0.45, "Te7": -0.22, "Te8": -0.49, "Te9": -0.4}, "mean_basin_volumes_Å3": {"Nb": 15.1, "Te": 31.7}}, "ground_state": {"method": "r²SCAN+rVV10", "program": "our DFT code", "energy_above_hull_meV_per_atom": 15, "magnetic_order": "none"}, "run_times": {"this_property": ["Our DFT code, r²SCAN+rVV10 single point with Bader charges (24 atoms, 160 k-points): 61 s on 16 vCPUs (Intel Xeon)."]}}